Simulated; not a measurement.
{"reaction": "CuI + HI → CuHI2", "what": "Oxidative addition in the gas: the metal inserts into the I–H bond of HI.", "about": "One reaction of two uncharged molecules in the gas. The first is a precursor for atomic layer or chemical vapour deposition, a fragment of one or the product of its earlier exchanges, and the other a co-reactant, etchant, by-product or radical that it may meet. Such reactions run where doses overlap, and are only analogues of those on a surface. The reaction was listed by rule, so the same pair may react faster in another way, and its molecules may never have been made. Each is taken as a monomer, though some, such as BH3 and many of Al's, dimerise. Formulas show which atoms are joined, and no multiple bonds.", "method": {"program": "PySCF 2.15.1, in Gaussian basis sets with density fitting. Elements beyond Kr have scalar-relativistic core potentials, and lighter ones no relativity.", "search": "The learned potential OrbMol-v2 searched each molecule's shapes, conformers and spins. It sought the path from random guesses with the bonds half made, and by drawing the free molecules together, and followed each saddle down on both sides. Isomers of one complex are taken to interconvert freely.", "structures": "The lowest few forms of each molecule and the lowest path's saddles were relaxed in ωB97X-D3(BJ), in def2-TZVP with def2-SVP on C and H. So were that path's intermediates, and the reactants' complex and the deepest one where the potential binds them by over 34 kJ/mol, in one whole spin. That functional also gave the harmonic vibrations (by finite differences), the dipoles, the Mayer bond orders and the Hirshfeld charges, whose free atoms are spherical, spin-restricted Hartree–Fock ones."}, "no_result": "No minimum was found in which CuHI2 stays as it's written. In ωB97X-D3(BJ) the lowest of its 8 starts relaxed to a form in which a new H–I bond has formed and a ligand has left the Cu. So no path was sought.", "run_times": ["search over shapes, conformers and spins, with the learned potential OrbMol-v2, 3 runs (2 to 4 atoms): 7 to 25 s each on 4 vCPUs (AMD EPYC, Intel Xeon).", "ωB97X-D3(BJ) relaxations and vibrations, and single points in four functionals, in PySCF, 2 runs (2 to 4 atoms): 67 to 629 s each on 16 vCPUs (AMD EPYC).", "ωB97X-D3(BJ) relaxations and vibrations, and single points in four functionals, in PySCF (2 atoms): 11 s on 4 vCPUs (AMD EPYC)."]}